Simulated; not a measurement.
{"capacitor": "A film of polar (Pca2₁) HfO₂ (001), 8 cation planes thick, at the polar bulk's lattice, between NiSi₂(110) electrodes, polarised upwards, with one O moved from the film's outermost layer into the electrode at the top face", "model": "It's a periodic stack at 0 K, which starts as one domain with abrupt, coherent interfaces, though the search may move their outermost anions. One slab of the electrode joins the film's top to the next image's bottom, which shorts the capacitor. The cell's area is 78.5 Å², each plane has 6 of the film's cations, and the electrodes are strained onto it. Unless a change is named, the film starts stoichiometric, with each face ending in half of a plane of O, one for each outermost cation. Polarisation is counted from the cubic fluorite's, with every O kept between its two planes of cations.", "method": "Plane-wave PAW DFT in VASP 6.6.1 at 520 eV, with 2 irreducible k-points, Gaussian smearing of 0.15 eV and no spin. For each face the learned potential PET-MAD proposed structures, from a basin-hopping search of the registry and the outermost atoms' places, at one orientation of the electrode. Where it found several low ones, they were ranked by three DFT steps each, in a film of 6 cation planes whose middle was held as in the bulk. The whole stack's atoms and its third cell vector were then relaxed in r²SCAN+rVV10, with PET-MAD proposing the steps. Every other method is a single point on that structure. In that relaxed stack PET-MAD tried 18 anions to take and 24 places for the atom. After three DFT steps its best starts had 0.06 eV and 0.00 eV over the one that was relaxed in r²SCAN+rVV10, as a neutral cell. The defect repeats every 79 Å² (1.3×10¹⁴ cm⁻²), with its nearest image 5.2 Å away. A defect can trade electrons with the electrodes, and a charged one is then a sheet of charge, which can cost more than a dilute one would. No atom enters or leaves the cell. Where atoms took each other's sites, the defect is given where it ended. The emptied site is carried with the cation planes beside it. The bands' shifts are those of the electrostatic potential at the cations. A barrier is the distance from the Fermi level to the film's band edge, extrapolated to its outermost cations along the straight line of the electrostatic potential at its middle's atoms, whose slope is the field. In a polar (001) fluorite that line is fitted with a tail from each face, which falls to 31% a plane, so its field is the one that the middle would have without the faces' distortions. r²SCAN+rVV10's edges are those of a crystal that repeats the film's middle, on a Γ-centred mesh and without spin–orbit coupling. A layer's offset is null where it lacks a fifth or more of the bulk's anions. The outermost layer has the O on both sides of the outermost cations.", "known_errors": "Against measurements of which electrode takes more oxygen from Hf₀.₅Zr₀.₅O₂, three of four pairs are in the right order, which just misses our mark. TiN rightly comes before RuO₂, Mo and Pt, but W wrongly comes after Pt, by 0.3 eV (9%). Faces of nearly the same energy can have very different barriers, and the search can miss a lower one. Between HfO₂, Hf₀.₅Zr₀.₅O₂ and ZrO₂ on one electrode, beyond the usual shift between those films, 30% of the barriers differed by over 0.25 eV (14% of their mean), and the worst by 2.5 eV, which can reverse the change on switching. So such a difference may come from the face that was found, and not from the film or electrode.", "numerical_checks": "The relaxation took 4 DFT points, and left a largest force of 0.030 eV/Å. A single point with spin ended with no moment over 0.05 µB.", "doubts": ["Some of these results are doubtful; see the notes after them."], "the_film's_bulk": {"lattice": "stress-free", "atoms_in_its_cell": 12, "that_cell's_r²SCAN+rVV10_edges_A": [5.221, 5.012, 5.035], "angles_deg": [90.0, 90.0, 90.0], "gaps_eV": {"r²SCAN+rVV10": 4.95, "PBEsol": 4.36, "LDA": 4.28, "RPBE": 4.54, "TASK": 5.82, "HSE06": 6.12}, "the_polar_phase's_r²SCAN+rVV10_polarisation_across_the_film_uC_per_cm2": 54.8, "its_PBEsol_optical_permittivity": 5.0}, "the_electrodes": {"crystal": "fluorite-type NiSi₂", "face": "NiSi₂(110)", "r²SCAN+rVV10_bulk_a_b_c_A": [5.373, 5.373, 5.373], "principal_strains_to_fit_the_film_percent": [-1.1, -2.8], "atomic_planes": 5, "atoms_in_its_first_plane": {"Ni": 4, "Si": 8}}, "energy_to_make_it_eV": {"r²SCAN+rVV10": 3.33, "PBEsol": 3.03, "LDA": 2.94, "RPBE": 3.2, "the_methods_agree_in_sign": "yes", "PBEsol_on_a_finer_k-mesh": 2.89}, "without_the_defect": {"outcome": "It stays polar, with 123% of the bulk's polarisation across its middle.", "r²SCAN+rVV10_barriers_at_the_bottom_and_top_eV": {"for_electrons": [1.95, 3.36], "for_holes": [3.14, 1.73]}, "r²SCAN+rVV10_upward_field_MV_per_cm": 8.2}, "r²SCAN+rVV10_surroundings": {"the_emptied_site": {"height_above_the_bottom_cation_plane_A": 17.98, "its_nearest_atoms_before_A": "Si 1.72; Hf 2.10; Hf 2.12; O 2.50; O 2.78; O 2.85; O 2.90; O 2.92", "and_after_A": "Si 1.64; Hf 1.85; Hf 1.92; O 1.94; Ni 2.49; O 2.54; O 2.79; Si 2.93"}, "the_moved_or_added_atom": {"height_above_the_bottom_cation_plane_A": 22.18, "its_nearest_atoms_A": "Si 1.67; Si 1.68; Ni 1.89; Ni 2.61; Si 2.69; Si 2.74; Si 2.89; Si 2.89", "Bader_charge_e": -1.6, "depth_past_the_electrode's_first_plane_of_metal_A": 2.41}, "electrons_that_the_electrode's_own_atoms_gain_at_the_bottom_and_top_by_Bader": [-0.29, -0.12], "cation_planes_from_the_bottom": {"height_A": [0.0, 2.49, 5.01, 7.52, 10.02, 12.51, 14.95, 17.31], "cations'_offset_above_their_layer's_anions_A": [null, 0.33, 0.34, 0.34, 0.35, 0.36, 0.36, null], "that_offset_in_the_bulk_A": [0.29, 0.29, 0.29, 0.29, 0.29, 0.29, 0.29, 0.29], "states_at_the_Fermi_level_per_eV_and_cation": [0.045, 0.001, 9.6e-05, 9.2e-06, 3.7e-05, 0.00046, 0.0064, 0.1], "cations'_mean_Bader_charge_e": [2.53, 2.65, 2.65, 2.65, 2.66, 2.66, 2.65, 2.39], "that_offset_without_the_defect_A": [null, 0.33, 0.35, 0.35, 0.36, 0.37, 0.37, null], "the_defect's_shift_of_the_bands_against_the_Fermi_level_eV": [-0.03, -0.05, -0.07, -0.08, -0.07, -0.04, 0.04, 0.1]}}, "r²SCAN+rVV10_structure": {"formula": "O96Hf48Ni20Si40", "cell_A": [[5.221, 0.0, 0.0], [0.0, 15.035, 0.0], [-1.961, -0.486, 30.395]], "only_these_atoms_are_printed": "those within 4.5 Å of the defect", "the_emptied_site_x_y_z_A": [4.12, 11.06, 17.98], "atoms_x_y_z_A": "Hf 2.38 12.75 14.93; Hf 5.02 9.86 14.94; O 0.76 11.62 15.41; O 3.60 11.11 16.11; O 3.74 13.63 16.29; O 3.87 8.62 16.33; O 1.18 13.95 16.34; O 1.24 9.19 16.40; Hf 5.11 12.42 17.06; Hf 2.69 0.11 17.28; Hf 0.15 7.54 17.33; Hf 2.78 9.85 17.58; O 1.63 11.59 17.91; Si 4.08 11.61 19.52; Si 1.29 11.65 19.58; Ni 5.21 9.63 19.69; Si 3.75 7.86 19.77; Ni 0.01 13.58 19.78; Si 1.37 7.81 19.82; Ni 2.79 11.78 21.32; Si 3.84 9.70 21.60; Si 1.31 13.66 21.64; Si 3.94 13.64 21.64; Si 0.94 9.41 21.71; Ni 2.50 7.85 21.88; O 1.31 10.97 22.18; Si 3.79 11.66 23.49; Ni 5.18 13.55 23.60; Ni 4.95 9.57 23.72; Si 0.98 11.58 23.72; Si 1.18 7.80 23.81; Si 3.70 7.76 23.85; Ni 2.46 11.63 25.30; Si 3.69 9.74 25.55; Si 1.14 9.76 25.58; Si 1.09 13.52 25.67"}, "notes_on_the_results": {"doubts": ["Atoms of the film over 6 Å from the defect moved by up to 0.3 Å, so the energy includes a change in the film itself.", "At one face or both, the electrode's atoms moved by a median of up to 0.4 Å against the film, so the energy includes its sliding or rearranging."]}, "run_times": ["r²SCAN+rVV10 relaxation of the film's bulk crystal in VASP (12 atoms): 678 s on 32 vCPUs (AMD EPYC).", "r²SCAN+rVV10, PBEsol, LDA, RPBE, TASK band edges of the film's bulk crystal in VASP (12 atoms): 100 s on 32 vCPUs (AMD EPYC).", "HSE06 band edges of the film's bulk crystal in VASP (12 atoms): 1,671 s on 32 vCPUs (AMD EPYC).", "r²SCAN+rVV10 Berry phases and PBEsol optical permittivity of the film's bulk crystal in VASP (12 atoms): 1,045 s on 32 vCPUs (AMD EPYC).", "r²SCAN+rVV10 relaxation of an electrode's bulk crystal in VASP (12 atoms): 1,356 s on 16 vCPUs (AMD EPYC).", "search for an interface's structure with the learned potential PET-MAD, 2 runs (132 atoms): 725 to 879 s each on 32 vCPUs (AMD EPYC, Intel Xeon).", "first relaxation of a capacitor with the learned potential PET-MAD, 8 runs (168 to 204 atoms): 17 to 34 s each on 8 vCPUs (Intel Xeon).", "r²SCAN+rVV10 relaxation of a capacitor in VASP, with steps from PET-MAD, 11 runs (168 to 204 atoms): 2,129 to 5,695 s each on 32 vCPUs (AMD EPYC, Intel Xeon).", "search for a defect's site with the learned potential PET-MAD (204 atoms): 408 s on 32 vCPUs (AMD EPYC).", "r²SCAN+rVV10 single point of a capacitor in VASP, with Bader charges by critic2, 2 runs (204 atoms): 1,026 to 1,374 s each on 32 vCPUs (AMD EPYC, Intel Xeon).", "PBEsol, LDA, RPBE single points of a capacitor in VASP, 2 runs (204 atoms): 1,798 to 2,479 s each on 32 vCPUs (AMD EPYC).", "PBEsol single point of a capacitor in VASP, 2 runs (204 atoms): 1,433 to 2,293 s each on 32 vCPUs (AMD EPYC, Intel Xeon).", "r²SCAN+rVV10 single point of a capacitor with spin in VASP, 2 runs (204 atoms): 2,591 to 2,670 s each on 32 vCPUs (AMD EPYC).", "single points of a capacitor in VASP, with no result: 2,113 s on 32 vCPUs (AMD EPYC).", "r²SCAN+rVV10 band edges and Berry phase of a crystal that repeats the film's middle in VASP (12 atoms): 123 s on 32 vCPUs (AMD EPYC)."]}